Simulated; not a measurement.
{"material": "Fm-3m Ag(110) on Ia-3 Sc₂O₃(110)", "family": "metals on semiconductors and insulators", "design": {"substrate": "Sc2O3", "film": "Ag", "fit": 1}, "method": "One abrupt interface between two stoichiometric slabs in vacuum, at 0 K, with the film strained to the substrate. Indices are on the axes of each space group's standard setting. Each crystal was relaxed beforehand in r²SCAN+rVV10 in VASP. The learned potential PET-MAD ranked its faces and endings, and with D3 chose the arrangement, and but for magnetic metals and some other magnets set the film's thinning and inner displacements and each slab's far face, which DFT holds as they are. r²SCAN+rVV10 in our DFT code (PAW, 480 eV, dipole correction) relaxed up to 6 Å on each side of the interface, and the same atoms of each slab alone, for up to three pairs of endings. The values are those of the pair with the highest work of separation less the cost of its two cuts, which is the potential's less what the bare slabs gain in DFT. Band edges are those of the unstrained bulk crystals in HSE06, plus any spin–orbit shift from r²SCAN in VASP, lined up by the atoms' potentials in each slab's middle, and followed to the interface along any field there.", "check_against_measurements": {"summary": "The barriers were compared with published measurements on 249 pairs, whatever face was measured and with a pair's two barriers related by its measured gap, and were 0.45 eV off for electrons and 0.53 for holes (root mean square), with the largest misses on wide gaps. Their differences between two substrates under one metal beat predicting none, though for electrons only narrowly without the gaps of over 5 eV, but those between two metals on one substrate didn't: they were 0.44 eV off against 0.38, though 70% of those measured at 0.2 eV or more had the right sign. The works were compared with those of 62 pairs, mostly from liquid drops on ceramics or glass and then raised by 28% (the median by which the solid metals' calculated surface energies exceed their liquids' measured surface tensions), and were 0.76 J/m² too high on average, most of all on nitrides, SiC and diamond, and their differences were worse than predicting none (1.04 against 0.54 J/m²). The dipole is unchecked. Where two metals' barriers were calculated to differ by 0.65 eV or more, the measured difference was typically a third of that, so a ranking of metals is the calculation's, and may not hold in real contacts. The 25 electron barriers that were calculated at 0.6 eV or less, with 1.5 eV or more for holes, were 0.5 eV too low on average. About a fifth of the library was added after this comparison: most of its magnets, ordered alloys and semimetals, every crystal of over 24 atoms, and those with Pr, Nd or a noble gas. Eleven electron barriers with those metals, seven of them Cr's, were then 0.77 eV off, or 0.43 without Cr on BN, which was 2.2 eV too low. Three more were stopped unfinished.", "properties": {"electron barrier": {"bar": "missed, with an error in a change of substrate of 0.63 eV, against a bar of 0.40 and 1.31 for predicting no change", "least_change_taken_as_resolved": "0.65 eV"}, "hole barrier": {"bar": "missed, with an error in a change of substrate of 0.80 eV, against a bar of 0.40 and 1.71 for predicting no change", "least_change_taken_as_resolved": "0.8 eV"}}, "failed": {"a barrier's change between two metals on one substrate": "an error of 0.44 eV, against a bar of 0.40 and 0.38 for predicting no change", "work of separation": "an error in a change of 1.04 J/m², against a bar of 0.45 and 0.54 for predicting no change"}}, "known_limit": "Against measurements of liquid metals on crystals with a gap, this method's works of separation did worse than predicting no change. They are those of ideal, clean faces, and can be many times the measured ones, above all on diamond, SiC and nitrides.", "warnings": ["Only those faces of Sc₂O₃ that have small cells were tried, so it may have one of lower energy.", "Nothing tests how far the two crystals would react in time, or whether this interface could be grown. Other faces, endings or oxygen contents can give very different values."], "substrate": {"formula": "Sc2O3", "space_group": "Ia-3", "lattice_lengths_A": [9.841, 9.841, 9.841], "face": "(110)", "cells_in_the_ending": 1, "outer_planes_before_relaxing": "Sc₃O₃, ScO₃ at 0.4 Å, ScO₃ at 1.8 Å, Sc₃O₂ at 2.1 Å", "on_the_relaxed_bare_face": "each element's outermost atom lies at a depth of 0.0 Å for O and 0.1 Å for Sc", "hse06_gap_eV": 5.69, "r2scan_rvv10_gap_without_spin_orbit_coupling_eV": 4.42, "spin_orbit_coupling_included": false, "bare_ionisation_energy_eV": 6.5, "bare_electron_affinity_eV": 0.82}, "film": {"formula": "Ag", "space_group": "Fm-3m", "lattice_lengths_A": [4.083, 4.083, 4.083], "face": "(110)", "cells_in_the_ending": 1, "outer_planes_before_relaxing": "Ag, Ag at 1.4 Å, Ag at 2.9 Å", "note": "The lattice lengths are the unstrained crystal's, and the bare levels the strained film's.", "bare_work_function_eV": 4.16}, "fit": "6 cells of Ag(110) on 1 of Sc₂O₃(110), with [1-10] along [1-1-1], in 68.5 Å² and 168 atoms; the film is strained by −1.6% and −1.6% in the plane and +1.8% along its normal", "values": {"electron_barrier_eV": 2.24, "hole_barrier_eV": 3.45, "work_of_separation_J_per_m2": 0.9, "shortest_distance_across_A": 2.4, "interface_dipole_eV": 1.11}, "standard_errors": {}, "definitions": {"electron_barrier_eV": "The substrate's conduction edge less the Fermi level.", "hole_barrier_eV": "The Fermi level less the substrate's valence edge.", "work_of_separation_J_per_m2": "The energy to part the interface into two relaxed slabs, with the film still strained.", "shortest_distance_across_A": "The shortest distance between an atom of the substrate and one of the film.", "interface_dipole_eV": "How far joining raises the film's levels against the substrate's, from where a common vacuum level puts them."}, "search": ["the learned potential PET-MAD, with D3's dispersion, relaxed 32 placings of 2 pairs of endings, and has a work of separation of 1.03 J/m² for this one", "Sc₂O₃ ends, before relaxing and in one cell of its face, in Sc₃O₃, ScO₃ at 0.4 Å, ScO₃ at 1.8 Å, Sc₃O₂ at 2.1 Å"], "other_endings": ["in the same DFT with Sc₂O₃ ending in ScO₃, Sc₃O₂ at 0.4 Å, O at 0.6 Å, Sc₃O₃ at 2.0 Å, which ranks 0.06 J/m² behind: electron barrier 2.15 eV, hole barrier 3.54 eV, dipole +1.04 eV and work of separation 0.84 J/m², with a bare ionisation energy of 6.65 eV for Sc₂O₃ and Ag–O nearest across (its joined cell's furthest atom, of Sc, moved 0.31 Å)"], "bonding": "shortest distance across 2.40 Å (Ag–O, the film's atom first); contacts within 1.17 times their covalent radii and 0.7 Å of both atoms' shortest: Ag–O 2.9 per nm² at 2.40–2.44 Å, Ag–Sc 11.7 per nm² at 2.93–3.48 Å", "structure": {"cell_A": [[8.523, 0.0, 0.0], [-2.841, 8.035, 0.0], [0.0, 0.0, 44.8]], "symbols": "O Sc O O Sc Sc O Sc O O Sc O O O Sc Sc O O O Sc O Sc O O Sc Sc O Sc O O Sc O O O Sc Sc O O O Sc O Sc O O Sc Sc O Sc O O Sc O O O Sc Sc O O O Sc O Sc O O Sc Sc O Sc O O Sc O O O Sc Sc O O O Sc O Sc O O Sc Sc O Sc O O Sc O O O Sc Sc O O O Sc O Sc O O Sc Sc O Sc O O Sc O O O Sc Sc O O O Sc Ag Ag Ag Ag Ag Ag Ag Ag Ag Ag Ag Ag Ag Ag Ag Ag Ag Ag Ag Ag Ag Ag Ag Ag Ag Ag Ag Ag Ag Ag Ag Ag Ag Ag Ag Ag Ag Ag Ag Ag Ag Ag Ag Ag Ag Ag Ag Ag", "substrate_atoms": 120, "positions_from_the_learned_potential_A": [[5.07, 3.94, 6.56], [1.15, 2.23, 6.81], [7.68, 1.97, 6.64], [2.6, 6.44, 6.77], [1.4, 8.0, 6.99], [7.05, 4.0, 6.98], [3.16, 1.71, 6.79], [4.49, 5.79, 7.14], [-1.93, 6.01, 7.14], [0.7, 4.11, 7.12], [4.39, 2.84, 8.15], [0.42, 7.02, 8.38], [0.93, 1.19, 8.46], [5.23, 0.88, 8.44], [7.3, 1.27, 8.54], [1.64, 5.3, 8.46], [4.75, 7.26, 8.7], [6.46, 3.25, 8.74], [3.64, 4.73, 8.69], [-1.66, 7.12, 8.79], [0.83, 4.02, 9.95], [4.04, 0.14, 10.08], [3.5, 2.23, 10.02], [6.35, 5.68, 10.23], [1.42, 2.01, 10.32], [4.25, 6.02, 10.31], [2.17, 6.35, 10.35], [-1.21, 3.86, 10.55], [7.85, 1.78, 10.55], [-0.8, 8.02, 10.62], [1.62, 4.88, 11.77], [4.86, 7.31, 11.85], [4.86, 0.72, 11.86], [3.78, 4.79, 11.93], [4.06, 2.73, 12.02], [-1.62, 6.74, 12.02], [6.09, 3.15, 12.11], [1.9, 2.82, 12.18], [-0.41, 5.01, 12.18], [6.9, 1.15, 12.27], [-0.67, 7.93, 13.44], [4.06, 6.17, 13.51], [1.9, 5.99, 13.51], [-0.41, 2.16, 13.68], [-1.42, 4.02, 13.76], [4.26, 0.0, 13.76], [6.09, 5.88, 13.83], [1.62, 1.87, 14.01], [3.78, 2.05, 14.01], [6.35, 0.1, 14.08], [-1.22, 6.89, 15.25], [6.09, 3.02, 15.33], [3.78, 5.22, 15.34], [-0.41, 4.89, 15.41], [1.62, 5.31, 15.5], [7.31, 1.29, 15.5], [1.9, 3.25, 15.59], [0.82, 7.31, 15.66], [0.82, 0.73, 15.66], [4.06, 3.16, 15.75], [3.66, 8.03, 16.91], [6.9, 4.16, 16.99], [-2.17, 6.26, 16.99], [3.51, 1.68, 17.16], [4.26, 6.03, 17.24], [1.42, 2.01, 17.24], [-0.67, 2.34, 17.31], [1.62, 7.89, 17.48], [2.17, 5.8, 17.48], [4.86, 4.02, 17.56], [7.31, 0.86, 18.73], [2.02, 3.29, 18.81], [-0.82, 4.74, 18.82], [0.94, 0.77, 18.89], [-1.62, 6.74, 18.98], [4.06, 2.73, 18.98], [0.41, 7.17, 19.07], [4.74, 6.84, 19.13], [5.27, 1.0, 19.14], [1.22, 5.17, 19.22], [5.01, 3.92, 20.39], [1.22, 2.15, 20.47], [7.58, 1.97, 20.47], [2.43, 6.17, 20.64], [4.26, 0.0, 20.72], [-1.42, 4.02, 20.72], [3.25, 1.86, 20.79], [4.46, 5.88, 20.96], [-1.9, 6.07, 20.96], [0.67, 4.12, 21.04], [4.47, 2.88, 22.18], [0.4, 7.03, 22.29], [0.94, 1.17, 22.3], [5.27, 0.86, 22.36], [7.3, 1.28, 22.41], [1.64, 5.3, 22.41], [4.75, 7.27, 22.54], [6.5, 3.3, 22.61], [3.66, 4.75, 22.61], [-1.64, 7.17, 22.65], [0.84, 3.98, 23.85], [4.06, 0.1, 23.92], [3.47, 2.17, 23.87], [6.33, 5.7, 24.11], [1.4, 1.97, 24.21], [4.23, 6.03, 24.26], [2.16, 6.35, 24.24], [-1.23, 3.88, 24.46], [7.84, 1.78, 24.4], [-0.81, 8.0, 24.57], [1.64, 4.79, 25.54], [4.94, 7.36, 25.81], [4.89, 0.72, 25.73], [3.72, 4.68, 25.65], [4.01, 2.69, 25.75], [-1.64, 6.69, 25.79], [6.08, 3.1, 25.91], [1.94, 2.77, 26.04], [-0.33, 5.15, 26.01], [6.79, 1.15, 25.98], [0.98, 5.84, 38.24], [2.4, 7.85, 36.88], [0.98, 5.84, 35.37], [2.4, 7.85, 33.91], [0.98, 5.84, 32.44], [2.41, 7.86, 30.96], [0.98, 5.83, 29.49], [2.33, 7.78, 28.05], [0.98, 1.83, 38.24], [2.4, 3.84, 36.88], [0.98, 1.83, 35.37], [2.4, 3.84, 33.91], [0.97, 1.83, 32.46], [2.4, 3.82, 31.02], [0.93, 1.83, 29.52], [2.42, 3.78, 28.21], [-1.87, 5.84, 38.24], [-0.44, 7.85, 36.88], [-1.86, 5.84, 35.37], [-0.44, 7.85, 33.91], [-1.86, 5.84, 32.45], [-0.43, 7.88, 31.03], [-1.82, 5.87, 29.53], [-0.44, 7.94, 28.2], [6.66, 1.83, 38.24], [-0.44, 3.84, 36.88], [6.66, 1.83, 35.37], [-0.44, 3.84, 33.91], [6.66, 1.83, 32.42], [-0.45, 3.83, 30.94], [6.67, 1.82, 29.37], [-0.42, 3.87, 28.0], [3.82, 5.84, 38.24], [5.24, 7.85, 36.88], [3.82, 5.84, 35.37], [5.24, 7.85, 33.91], [3.82, 5.84, 32.46], [5.23, 7.85, 31.01], [3.8, 5.82, 29.52], [5.24, 7.78, 28.17], [3.82, 1.83, 38.24], [5.24, 3.84, 36.88], [3.82, 1.83, 35.37], [5.24, 3.84, 33.91], [3.84, 1.83, 32.45], [5.26, 3.84, 30.96], [3.88, 1.85, 29.51], [5.3, 3.97, 28.07]], "relaxed_positions_A": [[5.07, 3.94, 6.56], [1.15, 2.23, 6.81], [7.68, 1.97, 6.64], [2.6, 6.44, 6.77], [1.4, 8.0, 6.99], [7.05, 4.0, 6.98], [3.16, 1.71, 6.79], [4.49, 5.79, 7.14], [-1.93, 6.01, 7.14], [0.7, 4.11, 7.12], [4.39, 2.84, 8.15], [0.42, 7.02, 8.38], [0.93, 1.19, 8.46], [5.23, 0.88, 8.44], [7.3, 1.27, 8.54], [1.64, 5.3, 8.46], [4.75, 7.26, 8.7], [6.46, 3.25, 8.74], [3.64, 4.73, 8.69], [-1.66, 7.12, 8.79], [0.83, 4.02, 9.95], [4.04, 0.14, 10.08], [3.5, 2.23, 10.02], [6.35, 5.68, 10.23], [1.42, 2.01, 10.32], [4.25, 6.02, 10.31], [2.17, 6.35, 10.35], [-1.21, 3.86, 10.55], [7.85, 1.78, 10.55], [-0.8, 8.02, 10.62], [1.62, 4.88, 11.77], [4.86, 7.31, 11.85], [4.86, 0.72, 11.86], [3.78, 4.79, 11.93], [4.06, 2.73, 12.02], [-1.62, 6.74, 12.02], [6.09, 3.15, 12.11], [1.9, 2.82, 12.18], [-0.41, 5.01, 12.18], [6.9, 1.15, 12.27], [-0.67, 7.93, 13.44], [4.06, 6.17, 13.51], [1.9, 5.99, 13.51], [-0.41, 2.16, 13.68], [-1.42, 4.02, 13.76], [4.26, 0.0, 13.76], [6.09, 5.88, 13.83], [1.62, 1.87, 14.01], [3.78, 2.05, 14.01], [6.35, 0.1, 14.08], [-1.22, 6.89, 15.25], [6.09, 3.02, 15.33], [3.78, 5.22, 15.34], [-0.41, 4.89, 15.41], [1.62, 5.31, 15.5], [7.31, 1.29, 15.5], [1.9, 3.25, 15.59], [0.82, 7.31, 15.66], [0.82, 0.73, 15.66], [4.06, 3.16, 15.75], [3.66, 8.03, 16.91], [6.9, 4.16, 16.99], [-2.17, 6.26, 16.99], [3.51, 1.68, 17.16], [4.26, 6.03, 17.24], [1.42, 2.01, 17.24], [-0.67, 2.34, 17.31], [1.62, 7.89, 17.48], [2.17, 5.8, 17.48], [4.86, 4.02, 17.56], [7.31, 0.86, 18.73], [2.02, 3.29, 18.81], [-0.82, 4.74, 18.82], [0.94, 0.77, 18.89], [-1.62, 6.74, 18.98], [4.06, 2.73, 18.98], [0.41, 7.17, 19.07], [4.74, 6.84, 19.13], [5.27, 1.0, 19.14], [1.22, 5.17, 19.22], [5.01, 3.92, 20.39], [1.22, 2.15, 20.47], [7.58, 1.97, 20.47], [2.43, 6.17, 20.64], [4.26, 0.0, 20.72], [-1.42, 4.02, 20.72], [3.25, 1.86, 20.79], [4.46, 5.88, 20.96], [-1.9, 6.07, 20.96], [0.67, 4.12, 21.04], [4.47, 2.88, 22.19], [0.4, 7.04, 22.28], [0.94, 1.18, 22.29], [5.27, 0.86, 22.35], [7.3, 1.29, 22.43], [1.64, 5.31, 22.43], [4.74, 7.27, 22.52], [6.51, 3.3, 22.61], [3.66, 4.75, 22.6], [-1.64, 7.18, 22.67], [0.85, 3.99, 23.85], [4.06, 0.11, 23.93], [3.47, 2.18, 23.87], [6.34, 5.7, 24.1], [1.4, 1.98, 24.22], [4.23, 6.04, 24.26], [2.16, 6.35, 24.23], [-1.23, 3.89, 24.47], [7.84, 1.79, 24.4], [-0.82, 8.01, 24.56], [1.64, 4.81, 25.55], [4.94, 7.37, 25.77], [4.89, 0.73, 25.73], [3.72, 4.68, 25.62], [4.01, 2.7, 25.76], [-1.64, 6.7, 25.79], [6.08, 3.11, 25.91], [1.93, 2.79, 26.04], [-0.34, 5.14, 26.01], [6.79, 1.16, 25.99], [0.98, 5.83, 38.32], [2.4, 7.84, 36.96], [0.98, 5.83, 35.45], [2.4, 7.84, 33.99], [0.98, 5.83, 32.48], [2.41, 7.84, 31.0], [0.98, 5.81, 29.53], [2.32, 7.77, 28.09], [0.98, 1.81, 38.32], [2.4, 3.82, 36.96], [0.98, 1.81, 35.45], [2.4, 3.82, 33.99], [0.97, 1.81, 32.5], [2.39, 3.8, 31.06], [0.93, 1.81, 29.54], [2.42, 3.76, 28.23], [-1.86, 5.83, 38.32], [-0.44, 7.84, 36.96], [-1.86, 5.83, 35.45], [-0.44, 7.84, 33.99], [-1.86, 5.82, 32.5], [-0.43, 7.86, 31.08], [-1.84, 5.84, 29.58], [-0.46, 7.89, 28.25], [6.66, 1.81, 38.32], [-0.44, 3.82, 36.96], [6.66, 1.81, 35.45], [-0.44, 3.82, 33.99], [6.66, 1.82, 32.47], [-0.45, 3.81, 30.99], [6.67, 1.8, 29.41], [-0.42, 3.86, 28.04], [3.82, 5.83, 38.32], [5.24, 7.84, 36.96], [3.82, 5.83, 35.45], [5.24, 7.84, 33.99], [3.82, 5.82, 32.5], [5.23, 7.83, 31.06], [3.79, 5.81, 29.55], [5.24, 7.76, 28.2], [3.82, 1.81, 38.32], [5.24, 3.82, 36.96], [3.82, 1.81, 35.45], [5.24, 3.82, 33.99], [3.84, 1.81, 32.5], [5.25, 3.82, 31.01], [3.87, 1.82, 29.55], [5.29, 3.92, 28.12]], "largest_force_eV_per_A": 0.012}, "run_times": ["structure search with the learned potential PET-MAD and D3 (168 atoms): 324 s on 16 vCPUs (AMD EPYC).", "r²SCAN+rVV10 potentials and edges of a bulk crystal in our DFT code (40 atoms): 10 s on 16 vCPUs (Intel Xeon).", "HSE06 band edges of a bulk crystal in our DFT code (40 atoms): 41 s on 60 vCPUs (AMD EPYC).", "r²SCAN+rVV10 relaxation of a slab in our DFT code, 5 runs (48 to 168 atoms): 32 to 644 s each on 16 vCPUs (AMD EPYC).", "r²SCAN+rVV10 single point of a slab in our DFT code, 5 runs (48 to 168 atoms): 45 to 601 s each on 16 vCPUs (AMD EPYC)."]}